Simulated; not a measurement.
{"series": "Thermal ALD on CoSi₂(110) from CoCl2", "what_changes": "the co-reactant", "about": "These values are gathered from the members' own records, and the series may have further members that aren't given here. A pair of members is compared in the methods that have both. The methods disagree on it if two put it in opposite orders, each by more than any stated margin, and it's otherwise too close to tell if one is within that margin. Signs are counted likewise. A percentage is null where the mean size is within the margin. Agreement between methods doesn't show that they're right.", "quantities": [{"quantity": "the lowest temperature at which the film grows, limited or not, in K", "methods_and_checks": ["Our own mean-field simulations of thermal ALD on one face of the film, every 25 °C from 50 to 650 °C, with rate constants from plane-wave DFT: rev-vdW-DF2's structures and vibrations, and each functional's single points. Doses are 10 Pa of the precursor for 2 s and 100 Pa of each co-reactant for 10 s. optB88-vdW is close kin to rev-vdW-DF2, and RPBE has no dispersion, which can give a molecule a false barrier to landing. The model has only the film's own surface and buries free carbon only where a quantity says so, so it can miss the decomposition that ends a real window. It assumes that by-products never return, so that an uphill cycle can run, that a dose of Si or B limits itself, and that just one layer of a compound film can react in a cycle, and mixes freely. It also assumes that H and a co-reactant's own species don't crowd the precursor's, though in DFT's layers they do. Many windows rest on that, so a note gives rev-vdW-DF2's value with shared crowding where it differs. Each cycle has its own list of steps, whose choice can change a carbon-bearing precursor's growth hundreds of times, and decide whether there is any. A full layer can jam, since a step's products need their whole size in it, which can give a false lack of growth. Growth can be very sensitive to those sizes: making one residue 7% smaller cut one cycle's a hundredfold, and giving fragments that differ only in H their own sizes, in place of one, moved some onsets by over 200 K, in several functionals alike. Growth counts as the film's where it's near its composition, the precursor doesn't go on depositing with its residues, and no one foreign solid stays favoured, with over one atom a nm² of its foreign elements on the face, through all the doses (in unlimited growth, the precursor's) of the last cycle, or of most of the last ones where they swing. One usually is after some dose, so a real film may be impure. Growth doesn't count as self-limited where a longer dose of the precursor, or of a co-reactant with Al or Zn, was found to raise the deposit steeply, to several layers. All four functionals put every checked deposition from a halide, a carbonyl or RuO4 too far uphill, by about half of its enthalpy's mean size, so a lack of growth, or etching, may be false even where they agree. This model missed our pass mark against published processes (70% of each outcome right, and temperatures within 50 K, better than guessing their median and 75% in order). So did an earlier version, whose cases guided its changes. It ran at its own doses, on flat faces, and is fitted to no case, but wasn't built blind to any. Growth counted, self-limited or not, at any temperature that the paper tried, unless one foreign solid stayed favoured. The figures are rev-vdW-DF2's. Its new cases are too few for a pass. Of 6 processes that grew the metal, it grew it in 3, but all of those are just old cases with one more dose. In 6 that grew an oxide or a nitride, it grew no metal, but nothing else either. For 7 precursors, its temperatures of decomposition were a mean 219 K from the published ones (42% of the absolute temperature; +162 K with its sign), or 120 K (23%; +40 K) if their carbon can become graphite, against 85 K for guessing their median. Many of the published ones are only upper bounds, and one is disputed. On the old cases, which are no test of the changes, it grew the metal in 19 of the 24 that did (RPBE in 4, and rev-vdW-DF2 in 2 if every adsorbate crowds every other), and wrongly in 3 of the 11 that didn't. It was off by 78 K (16%; +58 K) in 18 lowest reported temperatures of growth, against 47 K for guessing, and by 267 K (50%; +255 K) in 8 of decomposition, or 126 K (24%; +37 K) with graphite, against 86 K. Temperatures outside 50 to 650 °C count as those ends, and without graphite 9 of the 15 precursors didn't decompose below 650 °C. Most of the processes that grew the metal burn the ligands of Ru, Rh or Ir, and none confirms the model's growth from a chloride, or of a silicide or an aluminide. The model also missed our pass mark on published processes for Co, Cu, Ni, Pt, W and four nitrides, with no silicide or aluminide among them. They were listed beforehand, but the model was then changed after runs on closely related cycles, and a few weren't calculated. In rev-vdW-DF2 it grew the metal in 13 of 15 that did (7 if every adsorbate crowds every other, and 4 in RPBE), though two of those were only a Cu precursor's own decomposition. The count stayed at 13 until more of nitrogen's steps were added, which made it 14, but that came after these results had been seen, so the gain is no test. It grew the metal in just 2 of 12 more that had been set aside as poorer tests. It grew a conducting nitride in 2 of 10 that did, and only from 450 °C. Of 28 that gave an oxide, another nitride or nothing, it wrongly grew the conductor in 11 (4 with that crowding), and nothing in 14. With O₂ or O₃ as the only co-reactant, all 12 processes of Co, Cu, Ni and W really gave oxides, but it gave the metal in 7. It was off by a mean 122 K (23% of the absolute temperature; +89 K with its sign) in 11 lowest reported temperatures of growth, most of all on the nitrides, against 79 K for guessing their median. In 11 temperatures of decomposition, many only bounds and none on Cu or Ni, it was off by 264 K (51%; +264 K), or 135 K (26%; +84 K) with graphite, against 66 K. Those figures count as 650 °C the 2 that didn't grow below that, and the 7 that didn't decompose (1 with graphite)."], "members": [{"member": "Si2Cl6 and then H2", "note": "None up to 923 K in rev-vdW-DF2, r²SCAN+rVV10, optB88-vdW and RPBE. For this halide the functionals may err downhill. rev-vdW-DF2's enthalpy of 1/2 [CoCl2]2(g) → Co(s) + Cl2(g) at 25 °C is 0.99 eV, 40% under ωB97M-V's 1.66 (which uses the metal's measured sublimation), and optB88-vdW's is near it. So their growth, above all by the precursor alone, may be false or begin too cold. Any metal from the precursor by itself grows at this compound face's rates, though it would soon cover the face, so such growth may be false. The model doesn't let it, so any growth there may be false. In rev-vdW-DF2 at 275 to 400 °C a dose converts or removes nearly all of the main solid in the one layer within reach, so with a deeper reach it might go on."}, {"member": "Si2H6", "note": "Perhaps lower in rev-vdW-DF2, r²SCAN+rVV10, optB88-vdW and RPBE. With shared crowding, none. At 125 °C rev-vdW-DF2 favours solid CoCl2 after CoCl2, by 0.15 eV an atom. The model keeps such atoms on top, for another dose to remove, so a real film may be less pure, or that solid. For this halide the functionals may err downhill. rev-vdW-DF2's enthalpy of 1/2 [CoCl2]2(g) → Co(s) + Cl2(g) at 25 °C is 0.99 eV, 40% under ωB97M-V's 1.66 (which uses the metal's measured sublimation), and optB88-vdW's is near it. So their growth, above all by the precursor alone, may be false or begin too cold. Any metal from the precursor by itself grows at this compound face's rates, though it would soon cover the face, so such growth may be false. The model doesn't let it, so any growth there may be false. In rev-vdW-DF2 at 50 to 400 °C a dose converts or removes nearly all of the main solid in the one layer within reach, so with a deeper reach it might go on.", "rev-vdW-DF2": 323.0, "r²SCAN+rVV10": 323.0, "optB88-vdW": 323.0, "RPBE": 323.0}, {"member": "Si3H8", "note": "Perhaps lower in optB88-vdW. With shared crowding, none. At 125 °C rev-vdW-DF2 favours solid CoCl2 after CoCl2, by 0.15 eV an atom. The model keeps such atoms on top, for another dose to remove, so a real film may be less pure, or that solid. For this halide the functionals may err downhill. rev-vdW-DF2's enthalpy of 1/2 [CoCl2]2(g) → Co(s) + Cl2(g) at 25 °C is 0.99 eV, 40% under ωB97M-V's 1.66 (which uses the metal's measured sublimation), and optB88-vdW's is near it. So their growth, above all by the precursor alone, may be false or begin too cold. Any metal from the precursor by itself grows at this compound face's rates, though it would soon cover the face, so such growth may be false. The model doesn't let it, so any growth there may be false. In rev-vdW-DF2 at 75 to 400 °C a dose converts or removes nearly all of the main solid in the one layer within reach, so with a deeper reach it might go on.", "rev-vdW-DF2": 348.0, "r²SCAN+rVV10": 423.0, "optB88-vdW": 323.0, "RPBE": 348.0}, {"member": "SiCl4 and then H2", "note": "None up to 923 K in rev-vdW-DF2, r²SCAN+rVV10, optB88-vdW and RPBE. For this halide the functionals may err downhill. rev-vdW-DF2's enthalpy of 1/2 [CoCl2]2(g) → Co(s) + Cl2(g) at 25 °C is 0.99 eV, 40% under ωB97M-V's 1.66 (which uses the metal's measured sublimation), and optB88-vdW's is near it. So their growth, above all by the precursor alone, may be false or begin too cold. Any metal from the precursor by itself grows at this compound face's rates, though it would soon cover the face, so such growth may be false. The model doesn't let it, so any growth there may be false."}, {"member": "SiH2Cl2", "note": "None up to 923 K in RPBE. With shared crowding, none. At 200 °C rev-vdW-DF2 favours solid CoCl2 after CoCl2, by 0.10 eV an atom. The model keeps such atoms on top, for another dose to remove, so a real film may be less pure, or that solid. For this halide the functionals may err downhill. rev-vdW-DF2's enthalpy of 1/2 [CoCl2]2(g) → Co(s) + Cl2(g) at 25 °C is 0.99 eV, 40% under ωB97M-V's 1.66 (which uses the metal's measured sublimation), and optB88-vdW's is near it. So their growth, above all by the precursor alone, may be false or begin too cold. Any metal from the precursor by itself grows at this compound face's rates, though it would soon cover the face, so such growth may be false. The model doesn't let it, so any growth there may be false. Growth counts as self-limited at 250 to 300 °C in rev-vdW-DF2, though it's unlimited at a lower temperature. Only thresholds tell the two apart, so it may still rise in step with the dose. In rev-vdW-DF2 at 100 to 400 °C a dose converts or removes nearly all of the main solid in the one layer within reach, so with a deeper reach it might go on. Near or below the simulated amounts of SiCl*, DFT's layers rebuild the face or react, so their saturation is unsure, and a real face may go on reacting.", "rev-vdW-DF2": 398.0, "r²SCAN+rVV10": 473.0, "optB88-vdW": 348.0}, {"member": "SiH2I2", "note": "None up to 923 K in RPBE. Perhaps lower in r²SCAN+rVV10. With shared crowding, none. For this halide the functionals may err downhill. rev-vdW-DF2's enthalpy of 1/2 [CoCl2]2(g) → Co(s) + Cl2(g) at 25 °C is 0.99 eV, 40% under ωB97M-V's 1.66 (which uses the metal's measured sublimation), and optB88-vdW's is near it. So their growth, above all by the precursor alone, may be false or begin too cold. Any metal from the precursor by itself grows at this compound face's rates, though it would soon cover the face, so such growth may be false. The model doesn't let it, so any growth there may be false. Growth counts as self-limited at 425 to 475 °C in optB88-vdW, though it's unlimited at a lower temperature. Only thresholds tell the two apart, so it may still rise in step with the dose. At 350 to 375 °C in r²SCAN+rVV10 the cycles don't settle, but swing, and their mean is given. Such swings need the model's uniform layer, and may not be real.", "rev-vdW-DF2": 898.0, "r²SCAN+rVV10": 323.0, "optB88-vdW": 773.0}, {"member": "SiH3CH3", "note": "None up to 923 K in rev-vdW-DF2, r²SCAN+rVV10, optB88-vdW and RPBE. With shared crowding, 698 K. The cycles already deposit from 598 K in rev-vdW-DF2 (solid C), 823 K in r²SCAN+rVV10 (solid C), 573 K in optB88-vdW (solid C) and 748 K in RPBE (solid C), and only the favouring of that solid keeps this from counting. How much of it would form wasn't calculated. For this halide the functionals may err downhill. rev-vdW-DF2's enthalpy of 1/2 [CoCl2]2(g) → Co(s) + Cl2(g) at 25 °C is 0.99 eV, 40% under ωB97M-V's 1.66 (which uses the metal's measured sublimation), and optB88-vdW's is near it. So their growth, above all by the precursor alone, may be false or begin too cold. Any metal from the precursor by itself grows at this compound face's rates, though it would soon cover the face, so such growth may be false. The model doesn't let it, so any growth there may be false. In rev-vdW-DF2 at 300 to 400 °C a dose converts or removes nearly all of the main solid in the one layer within reach, so with a deeper reach it might go on."}, {"member": "SiH3Cl", "note": "Perhaps lower in rev-vdW-DF2 and optB88-vdW. With shared crowding, 423 K. At 125 °C rev-vdW-DF2 favours solid CoCl2 after CoCl2, by 0.15 eV an atom. The model keeps such atoms on top, for another dose to remove, so a real film may be less pure, or that solid. For this halide the functionals may err downhill. rev-vdW-DF2's enthalpy of 1/2 [CoCl2]2(g) → Co(s) + Cl2(g) at 25 °C is 0.99 eV, 40% under ωB97M-V's 1.66 (which uses the metal's measured sublimation), and optB88-vdW's is near it. So their growth, above all by the precursor alone, may be false or begin too cold. Any metal from the precursor by itself grows at this compound face's rates, though it would soon cover the face, so such growth may be false. The model doesn't let it, so any growth there may be false. At 125 °C in r²SCAN+rVV10 the cycles don't settle, but swing, and their mean is given. Such swings need the model's uniform layer, and may not be real. In rev-vdW-DF2 at 50 to 400 °C a dose converts or removes nearly all of the main solid in the one layer within reach, so with a deeper reach it might go on. Near or below the simulated amounts of SiCl*, DFT's layers rebuild the face or react, so their saturation is unsure, and a real face may go on reacting.", "rev-vdW-DF2": 323.0, "r²SCAN+rVV10": 398.0, "optB88-vdW": 323.0, "RPBE": 473.0}, {"member": "SiH3N(CH3)2", "note": "None up to 923 K in rev-vdW-DF2, r²SCAN+rVV10, optB88-vdW and RPBE. The cycles already deposit from 423 K in rev-vdW-DF2 (solid C), 573 K in r²SCAN+rVV10 (solid C) and 473 K in optB88-vdW (solid CoCl2), and only the favouring of that solid keeps this from counting. How much of it would form wasn't calculated. For this halide the functionals may err downhill. rev-vdW-DF2's enthalpy of 1/2 [CoCl2]2(g) → Co(s) + Cl2(g) at 25 °C is 0.99 eV, 40% under ωB97M-V's 1.66 (which uses the metal's measured sublimation), and optB88-vdW's is near it. So their growth, above all by the precursor alone, may be false or begin too cold. Any metal from the precursor by itself grows at this compound face's rates, though it would soon cover the face, so such growth may be false. The model doesn't let it, so any growth there may be false. In rev-vdW-DF2 at 125 to 400 °C a dose converts or removes nearly all of the main solid in the one layer within reach, so with a deeper reach it might go on."}, {"member": "SiH4", "note": "Perhaps lower in rev-vdW-DF2, r²SCAN+rVV10, optB88-vdW and RPBE. With shared crowding, 448 K. At 125 °C rev-vdW-DF2 favours solid CoCl2 after CoCl2, by 0.15 eV an atom. The model keeps such atoms on top, for another dose to remove, so a real film may be less pure, or that solid. For this halide the functionals may err downhill. rev-vdW-DF2's enthalpy of 1/2 [CoCl2]2(g) → Co(s) + Cl2(g) at 25 °C is 0.99 eV, 40% under ωB97M-V's 1.66 (which uses the metal's measured sublimation), and optB88-vdW's is near it. So their growth, above all by the precursor alone, may be false or begin too cold. Any metal from the precursor by itself grows at this compound face's rates, though it would soon cover the face, so such growth may be false. The model doesn't let it, so any growth there may be false. In rev-vdW-DF2 at 50 to 400 °C a dose converts or removes nearly all of the main solid in the one layer within reach, so with a deeper reach it might go on.", "rev-vdW-DF2": 323.0, "r²SCAN+rVV10": 323.0, "optB88-vdW": 323.0, "RPBE": 323.0}, {"member": "SiH4 and then H2", "note": "Perhaps lower in rev-vdW-DF2, r²SCAN+rVV10, optB88-vdW and RPBE. With shared crowding, 473 K. At 125 °C rev-vdW-DF2 favours solid CoCl2 after CoCl2, by 0.15 eV an atom. The model keeps such atoms on top, for another dose to remove, so a real film may be less pure, or that solid. For this halide the functionals may err downhill. rev-vdW-DF2's enthalpy of 1/2 [CoCl2]2(g) → Co(s) + Cl2(g) at 25 °C is 0.99 eV, 40% under ωB97M-V's 1.66 (which uses the metal's measured sublimation), and optB88-vdW's is near it. So their growth, above all by the precursor alone, may be false or begin too cold. Any metal from the precursor by itself grows at this compound face's rates, though it would soon cover the face, so such growth may be false. The model doesn't let it, so any growth there may be false. In rev-vdW-DF2 at 50 to 400 °C a dose converts or removes nearly all of the main solid in the one layer within reach, so with a deeper reach it might go on.", "rev-vdW-DF2": 323.0, "r²SCAN+rVV10": 323.0, "optB88-vdW": 323.0, "RPBE": 323.0}, {"member": "SiHCl3 and then H2", "note": "None up to 923 K in rev-vdW-DF2, r²SCAN+rVV10, optB88-vdW and RPBE. For this halide the functionals may err downhill. rev-vdW-DF2's enthalpy of 1/2 [CoCl2]2(g) → Co(s) + Cl2(g) at 25 °C is 0.99 eV, 40% under ωB97M-V's 1.66 (which uses the metal's measured sublimation), and optB88-vdW's is near it. So their growth, above all by the precursor alone, may be false or begin too cold. Any metal from the precursor by itself grows at this compound face's rates, though it would soon cover the face, so such growth may be false. The model doesn't let it, so any growth there may be false. At 275 °C in r²SCAN+rVV10 the cycles don't settle, but swing, and their mean is given. Such swings need the model's uniform layer, and may not be real."}], "agreement": {"margin": 25.0, "all methods but RPBE": {"on_each_member's_sign": {"agree": 7, "disagree": 0}, "on_each_pair's_order": {"agree": 0, "disagree": 3, "too_close_to_tell": 18}}, "all methods": {"on_each_member's_sign": {"agree": 7, "disagree": 0}, "on_each_pair's_order": {"agree": 0, "disagree": 3, "too_close_to_tell": 18}}, "r²SCAN+rVV10 against rev-vdW-DF2": {"on_each_member's_sign": {"agree": 7, "disagree": 0}, "on_each_pair's_order": {"agree": 5, "disagree": 3, "too_close_to_tell": 13}, "mean_difference": -50.0, "mean_absolute_difference_as_percent_of_the_mean_size": 27.2, "mean_absolute_difference_in_changes_between_members_as_percent_of_their_mean_size": 114.5}, "optB88-vdW against rev-vdW-DF2": {"on_each_member's_sign": {"agree": 7, "disagree": 0}, "on_each_pair's_order": {"agree": 6, "disagree": 0, "too_close_to_tell": 15}, "mean_difference": -28.6, "mean_absolute_difference_as_percent_of_the_mean_size": 6.8, "mean_absolute_difference_in_changes_between_members_as_percent_of_their_mean_size": 26.3}, "RPBE against rev-vdW-DF2": {"on_each_member's_sign": {"agree": 5, "disagree": 0}, "on_each_pair's_order": {"agree": 0, "disagree": 0, "too_close_to_tell": 10}, "mean_difference": 30.0, "mean_absolute_difference_as_percent_of_the_mean_size": 9.1, "mean_absolute_difference_in_changes_between_members_as_percent_of_their_mean_size": null}}}, {"quantity": "the width of the film's window of self-limited growth up to 400 °C, in K (25 for each temperature in it)", "methods_and_checks": ["Our own mean-field simulations of thermal ALD on one face of the film, every 25 °C from 50 to 650 °C, with rate constants from plane-wave DFT: rev-vdW-DF2's structures and vibrations, and each functional's single points. Doses are 10 Pa of the precursor for 2 s and 100 Pa of each co-reactant for 10 s. optB88-vdW is close kin to rev-vdW-DF2, and RPBE has no dispersion, which can give a molecule a false barrier to landing. The model has only the film's own surface and buries free carbon only where a quantity says so, so it can miss the decomposition that ends a real window. It assumes that by-products never return, so that an uphill cycle can run, that a dose of Si or B limits itself, and that just one layer of a compound film can react in a cycle, and mixes freely. It also assumes that H and a co-reactant's own species don't crowd the precursor's, though in DFT's layers they do. Many windows rest on that, so a note gives rev-vdW-DF2's value with shared crowding where it differs. Each cycle has its own list of steps, whose choice can change a carbon-bearing precursor's growth hundreds of times, and decide whether there is any. A full layer can jam, since a step's products need their whole size in it, which can give a false lack of growth. Growth can be very sensitive to those sizes: making one residue 7% smaller cut one cycle's a hundredfold, and giving fragments that differ only in H their own sizes, in place of one, moved some onsets by over 200 K, in several functionals alike. Growth counts as the film's where it's near its composition, the precursor doesn't go on depositing with its residues, and no one foreign solid stays favoured, with over one atom a nm² of its foreign elements on the face, through all the doses (in unlimited growth, the precursor's) of the last cycle, or of most of the last ones where they swing. One usually is after some dose, so a real film may be impure. Growth doesn't count as self-limited where a longer dose of the precursor, or of a co-reactant with Al or Zn, was found to raise the deposit steeply, to several layers. All four functionals put every checked deposition from a halide, a carbonyl or RuO4 too far uphill, by about half of its enthalpy's mean size, so a lack of growth, or etching, may be false even where they agree. This model missed our pass mark against published processes (70% of each outcome right, and temperatures within 50 K, better than guessing their median and 75% in order). So did an earlier version, whose cases guided its changes. It ran at its own doses, on flat faces, and is fitted to no case, but wasn't built blind to any. Growth counted, self-limited or not, at any temperature that the paper tried, unless one foreign solid stayed favoured. The figures are rev-vdW-DF2's. Its new cases are too few for a pass. Of 6 processes that grew the metal, it grew it in 3, but all of those are just old cases with one more dose. In 6 that grew an oxide or a nitride, it grew no metal, but nothing else either. For 7 precursors, its temperatures of decomposition were a mean 219 K from the published ones (42% of the absolute temperature; +162 K with its sign), or 120 K (23%; +40 K) if their carbon can become graphite, against 85 K for guessing their median. Many of the published ones are only upper bounds, and one is disputed. On the old cases, which are no test of the changes, it grew the metal in 19 of the 24 that did (RPBE in 4, and rev-vdW-DF2 in 2 if every adsorbate crowds every other), and wrongly in 3 of the 11 that didn't. It was off by 78 K (16%; +58 K) in 18 lowest reported temperatures of growth, against 47 K for guessing, and by 267 K (50%; +255 K) in 8 of decomposition, or 126 K (24%; +37 K) with graphite, against 86 K. Temperatures outside 50 to 650 °C count as those ends, and without graphite 9 of the 15 precursors didn't decompose below 650 °C. Most of the processes that grew the metal burn the ligands of Ru, Rh or Ir, and none confirms the model's growth from a chloride, or of a silicide or an aluminide. The model also missed our pass mark on published processes for Co, Cu, Ni, Pt, W and four nitrides, with no silicide or aluminide among them. They were listed beforehand, but the model was then changed after runs on closely related cycles, and a few weren't calculated. In rev-vdW-DF2 it grew the metal in 13 of 15 that did (7 if every adsorbate crowds every other, and 4 in RPBE), though two of those were only a Cu precursor's own decomposition. The count stayed at 13 until more of nitrogen's steps were added, which made it 14, but that came after these results had been seen, so the gain is no test. It grew the metal in just 2 of 12 more that had been set aside as poorer tests. It grew a conducting nitride in 2 of 10 that did, and only from 450 °C. Of 28 that gave an oxide, another nitride or nothing, it wrongly grew the conductor in 11 (4 with that crowding), and nothing in 14. With O₂ or O₃ as the only co-reactant, all 12 processes of Co, Cu, Ni and W really gave oxides, but it gave the metal in 7. It was off by a mean 122 K (23% of the absolute temperature; +89 K with its sign) in 11 lowest reported temperatures of growth, most of all on the nitrides, against 79 K for guessing their median. In 11 temperatures of decomposition, many only bounds and none on Cu or Ni, it was off by 264 K (51%; +264 K), or 135 K (26%; +84 K) with graphite, against 66 K. Those figures count as 650 °C the 2 that didn't grow below that, and the 7 that didn't decompose (1 with graphite)."], "members": [{"member": "Si2Cl6 and then H2", "note": "For this halide the functionals may err downhill. rev-vdW-DF2's enthalpy of 1/2 [CoCl2]2(g) → Co(s) + Cl2(g) at 25 °C is 0.99 eV, 40% under ωB97M-V's 1.66 (which uses the metal's measured sublimation), and optB88-vdW's is near it. So their growth, above all by the precursor alone, may be false or begin too cold. Any metal from the precursor by itself grows at this compound face's rates, though it would soon cover the face, so such growth may be false. The model doesn't let it, so any growth there may be false. In rev-vdW-DF2 at 275 to 400 °C a dose converts or removes nearly all of the main solid in the one layer within reach, so with a deeper reach it might go on.", "rev-vdW-DF2": 0.0, "r²SCAN+rVV10": 0.0, "optB88-vdW": 0.0, "RPBE": 0.0}, {"member": "Si2H6", "note": "With shared crowding, 0 K. At 125 °C rev-vdW-DF2 favours solid CoCl2 after CoCl2, by 0.15 eV an atom. The model keeps such atoms on top, for another dose to remove, so a real film may be less pure, or that solid. For this halide the functionals may err downhill. rev-vdW-DF2's enthalpy of 1/2 [CoCl2]2(g) → Co(s) + Cl2(g) at 25 °C is 0.99 eV, 40% under ωB97M-V's 1.66 (which uses the metal's measured sublimation), and optB88-vdW's is near it. So their growth, above all by the precursor alone, may be false or begin too cold. Any metal from the precursor by itself grows at this compound face's rates, though it would soon cover the face, so such growth may be false. The model doesn't let it, so any growth there may be false. In rev-vdW-DF2 at 50 to 400 °C a dose converts or removes nearly all of the main solid in the one layer within reach, so with a deeper reach it might go on.", "rev-vdW-DF2": 150.0, "r²SCAN+rVV10": 200.0, "optB88-vdW": 100.0, "RPBE": 375.0}, {"member": "Si3H8", "note": "With shared crowding, 0 K. At 125 °C rev-vdW-DF2 favours solid CoCl2 after CoCl2, by 0.15 eV an atom. The model keeps such atoms on top, for another dose to remove, so a real film may be less pure, or that solid. For this halide the functionals may err downhill. rev-vdW-DF2's enthalpy of 1/2 [CoCl2]2(g) → Co(s) + Cl2(g) at 25 °C is 0.99 eV, 40% under ωB97M-V's 1.66 (which uses the metal's measured sublimation), and optB88-vdW's is near it. So their growth, above all by the precursor alone, may be false or begin too cold. Any metal from the precursor by itself grows at this compound face's rates, though it would soon cover the face, so such growth may be false. The model doesn't let it, so any growth there may be false. In rev-vdW-DF2 at 75 to 400 °C a dose converts or removes nearly all of the main solid in the one layer within reach, so with a deeper reach it might go on.", "rev-vdW-DF2": 125.0, "r²SCAN+rVV10": 100.0, "optB88-vdW": 100.0, "RPBE": 350.0}, {"member": "SiCl4 and then H2", "note": "For this halide the functionals may err downhill. rev-vdW-DF2's enthalpy of 1/2 [CoCl2]2(g) → Co(s) + Cl2(g) at 25 °C is 0.99 eV, 40% under ωB97M-V's 1.66 (which uses the metal's measured sublimation), and optB88-vdW's is near it. So their growth, above all by the precursor alone, may be false or begin too cold. Any metal from the precursor by itself grows at this compound face's rates, though it would soon cover the face, so such growth may be false. The model doesn't let it, so any growth there may be false.", "rev-vdW-DF2": 0.0, "r²SCAN+rVV10": 0.0, "optB88-vdW": 0.0, "RPBE": 0.0}, {"member": "SiH2Cl2", "note": "With shared crowding, 0 K. At 200 °C rev-vdW-DF2 favours solid CoCl2 after CoCl2, by 0.10 eV an atom. The model keeps such atoms on top, for another dose to remove, so a real film may be less pure, or that solid. For this halide the functionals may err downhill. rev-vdW-DF2's enthalpy of 1/2 [CoCl2]2(g) → Co(s) + Cl2(g) at 25 °C is 0.99 eV, 40% under ωB97M-V's 1.66 (which uses the metal's measured sublimation), and optB88-vdW's is near it. So their growth, above all by the precursor alone, may be false or begin too cold. Any metal from the precursor by itself grows at this compound face's rates, though it would soon cover the face, so such growth may be false. The model doesn't let it, so any growth there may be false. Growth counts as self-limited at 250 to 300 °C in rev-vdW-DF2, though it's unlimited at a lower temperature. Only thresholds tell the two apart, so it may still rise in step with the dose. In rev-vdW-DF2 at 100 to 400 °C a dose converts or removes nearly all of the main solid in the one layer within reach, so with a deeper reach it might go on. Near or below the simulated amounts of SiCl*, DFT's layers rebuild the face or react, so their saturation is unsure, and a real face may go on reacting.", "rev-vdW-DF2": 175.0, "r²SCAN+rVV10": 125.0, "optB88-vdW": 100.0, "RPBE": 0.0}, {"member": "SiH2I2", "note": "For this halide the functionals may err downhill. rev-vdW-DF2's enthalpy of 1/2 [CoCl2]2(g) → Co(s) + Cl2(g) at 25 °C is 0.99 eV, 40% under ωB97M-V's 1.66 (which uses the metal's measured sublimation), and optB88-vdW's is near it. So their growth, above all by the precursor alone, may be false or begin too cold. Any metal from the precursor by itself grows at this compound face's rates, though it would soon cover the face, so such growth may be false. The model doesn't let it, so any growth there may be false. Growth counts as self-limited at 425 to 475 °C in optB88-vdW, though it's unlimited at a lower temperature. Only thresholds tell the two apart, so it may still rise in step with the dose. At 350 to 375 °C in r²SCAN+rVV10 the cycles don't settle, but swing, and their mean is given. Such swings need the model's uniform layer, and may not be real.", "rev-vdW-DF2": 0.0, "optB88-vdW": 0.0, "RPBE": 0.0}, {"member": "SiH3CH3", "note": "For this halide the functionals may err downhill. rev-vdW-DF2's enthalpy of 1/2 [CoCl2]2(g) → Co(s) + Cl2(g) at 25 °C is 0.99 eV, 40% under ωB97M-V's 1.66 (which uses the metal's measured sublimation), and optB88-vdW's is near it. So their growth, above all by the precursor alone, may be false or begin too cold. Any metal from the precursor by itself grows at this compound face's rates, though it would soon cover the face, so such growth may be false. The model doesn't let it, so any growth there may be false. In rev-vdW-DF2 at 300 to 400 °C a dose converts or removes nearly all of the main solid in the one layer within reach, so with a deeper reach it might go on.", "rev-vdW-DF2": 0.0, "r²SCAN+rVV10": 0.0, "optB88-vdW": 0.0, "RPBE": 0.0}, {"member": "SiH3Cl", "note": "At 125 °C rev-vdW-DF2 favours solid CoCl2 after CoCl2, by 0.15 eV an atom. The model keeps such atoms on top, for another dose to remove, so a real film may be less pure, or that solid. For this halide the functionals may err downhill. rev-vdW-DF2's enthalpy of 1/2 [CoCl2]2(g) → Co(s) + Cl2(g) at 25 °C is 0.99 eV, 40% under ωB97M-V's 1.66 (which uses the metal's measured sublimation), and optB88-vdW's is near it. So their growth, above all by the precursor alone, may be false or begin too cold. Any metal from the precursor by itself grows at this compound face's rates, though it would soon cover the face, so such growth may be false. The model doesn't let it, so any growth there may be false. At 125 °C in r²SCAN+rVV10 the cycles don't settle, but swing, and their mean is given. Such swings need the model's uniform layer, and may not be real. In rev-vdW-DF2 at 50 to 400 °C a dose converts or removes nearly all of the main solid in the one layer within reach, so with a deeper reach it might go on. Near or below the simulated amounts of SiCl*, DFT's layers rebuild the face or react, so their saturation is unsure, and a real face may go on reacting.", "rev-vdW-DF2": 150.0, "r²SCAN+rVV10": 125.0, "optB88-vdW": 100.0}, {"member": "SiH3N(CH3)2", "note": "For this halide the functionals may err downhill. rev-vdW-DF2's enthalpy of 1/2 [CoCl2]2(g) → Co(s) + Cl2(g) at 25 °C is 0.99 eV, 40% under ωB97M-V's 1.66 (which uses the metal's measured sublimation), and optB88-vdW's is near it. So their growth, above all by the precursor alone, may be false or begin too cold. Any metal from the precursor by itself grows at this compound face's rates, though it would soon cover the face, so such growth may be false. The model doesn't let it, so any growth there may be false. In rev-vdW-DF2 at 125 to 400 °C a dose converts or removes nearly all of the main solid in the one layer within reach, so with a deeper reach it might go on.", "rev-vdW-DF2": 0.0, "r²SCAN+rVV10": 0.0, "optB88-vdW": 0.0, "RPBE": 0.0}, {"member": "SiH4", "note": "With shared crowding, 175 K. At 125 °C rev-vdW-DF2 favours solid CoCl2 after CoCl2, by 0.15 eV an atom. The model keeps such atoms on top, for another dose to remove, so a real film may be less pure, or that solid. For this halide the functionals may err downhill. rev-vdW-DF2's enthalpy of 1/2 [CoCl2]2(g) → Co(s) + Cl2(g) at 25 °C is 0.99 eV, 40% under ωB97M-V's 1.66 (which uses the metal's measured sublimation), and optB88-vdW's is near it. So their growth, above all by the precursor alone, may be false or begin too cold. Any metal from the precursor by itself grows at this compound face's rates, though it would soon cover the face, so such growth may be false. The model doesn't let it, so any growth there may be false. In rev-vdW-DF2 at 50 to 400 °C a dose converts or removes nearly all of the main solid in the one layer within reach, so with a deeper reach it might go on.", "rev-vdW-DF2": 150.0, "r²SCAN+rVV10": 200.0, "optB88-vdW": 100.0, "RPBE": 375.0}, {"member": "SiH4 and then H2", "note": "With shared crowding, 175 K. At 125 °C rev-vdW-DF2 favours solid CoCl2 after CoCl2, by 0.15 eV an atom. The model keeps such atoms on top, for another dose to remove, so a real film may be less pure, or that solid. For this halide the functionals may err downhill. rev-vdW-DF2's enthalpy of 1/2 [CoCl2]2(g) → Co(s) + Cl2(g) at 25 °C is 0.99 eV, 40% under ωB97M-V's 1.66 (which uses the metal's measured sublimation), and optB88-vdW's is near it. So their growth, above all by the precursor alone, may be false or begin too cold. Any metal from the precursor by itself grows at this compound face's rates, though it would soon cover the face, so such growth may be false. The model doesn't let it, so any growth there may be false. In rev-vdW-DF2 at 50 to 400 °C a dose converts or removes nearly all of the main solid in the one layer within reach, so with a deeper reach it might go on.", "rev-vdW-DF2": 150.0, "r²SCAN+rVV10": 200.0, "optB88-vdW": 100.0, "RPBE": 375.0}, {"member": "SiHCl3 and then H2", "note": "For this halide the functionals may err downhill. rev-vdW-DF2's enthalpy of 1/2 [CoCl2]2(g) → Co(s) + Cl2(g) at 25 °C is 0.99 eV, 40% under ωB97M-V's 1.66 (which uses the metal's measured sublimation), and optB88-vdW's is near it. So their growth, above all by the precursor alone, may be false or begin too cold. Any metal from the precursor by itself grows at this compound face's rates, though it would soon cover the face, so such growth may be false. The model doesn't let it, so any growth there may be false. At 275 °C in r²SCAN+rVV10 the cycles don't settle, but swing, and their mean is given. Such swings need the model's uniform layer, and may not be real.", "rev-vdW-DF2": 0.0, "r²SCAN+rVV10": 0.0, "optB88-vdW": 0.0, "RPBE": 0.0}]}]}